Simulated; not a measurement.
{"formula": "Y5ZnSi2", "space_group": "I4/mcm", "property": "Bader charges", "method": {"name": "r²SCAN, with Bader's analysis of the density", "program": "our DFT code", "known_error": "In our tests on over 100 crystals, our DFT code's and VASP's mean charges of an element differed by 0.01 e in the median, and by about 0.3 e at most, in perchlorates, where our DFT code's match a calculation with all the electrons."}, "notes": ["A Bader charge is not an oxidation state: in a salt it's usually smaller, and in an alloy it also counts how the atoms share the space.", "Our own script averages the atoms' charges, and gives any maximum of the density on a bond between two like atoms of a non-metal or metalloid to those atoms.", "Electrons between the atoms, as in an electride, count as an atom's unless the density has a maximum there."], "structure": {"cell": {"a": 7.519, "c": 14.173}, "sites": [["Y", "4c", 0, 0, 0], ["Y", "16l", 0.1731, 0.6731, 0.1422], ["Zn", "4a", 0, 0, 0.25], ["Si", "8h", 0.3782, 0.8782, 0]], "relaxed_in": "r²SCAN", "starting_structure": "a guess, made by putting other elements into a known structure and scaling its cell"}, "values": {"mean_charges_e": {"Y": 1.36, "Zn": -2.61, "Si": -2.1}, "mean_basin_volumes_Å3": {"Y": 19.6, "Zn": 40.9, "Si": 30.8}}, "ground_state": {"method": "r²SCAN", "program": "our DFT code", "energy_above_hull_meV_per_atom": 44, "magnetic_order": "none"}, "run_times": {"this_property": ["Our DFT code, r²SCAN single point with Bader charges (16 atoms, 245 k-points): 46 s on 4 vCPUs (AMD EPYC)."]}}